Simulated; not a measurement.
{"property": "how strain changes a point defect's energies", "host": "zinc-blende InP", "formula": "InP", "defect": "C on a site of P paired with O on a site of P", "symbol": "C_P–O_P", "method": "Plane-wave PAW DFT, in a supercell of 256 sites with one k-point away from Γ, Gaussian smearing of 0.01 eV and no symmetry, at 0 K and without vibrations, dispersion or spin–orbit coupling. Each charge starts from its own lowest site, structure and spin, which a search of many sites, rebonded shapes and random moves had found in r²SCAN and HSE06, without strain and with an older build. Other low shapes or spins were tried again here, and any that came lower was taken. HSE06 relaxed the atoms to 0.005 eV/Å without strain, and to 0.01 at each strain of the series. DD-r²SCAN and r²SCAN each moved the atoms again, without strain. Each method has its own lattice and elastic constants, and its cutoff's middle is 510 eV in HSE06, 570 eV in DD-r²SCAN and 570 eV in r²SCAN. DD-r²SCAN is a dielectric-dependent global hybrid on r²SCAN, whose 10.3% of exact exchange is the inverse of r²SCAN's optical permittivity. Each relaxed cell was searched for lower electronic states. A strained one starts from the unstrained structure and magnetic order, so another form may come lower under strain. Dipoles come from the stress less the perfect supercell's, averaged over the defect's own symmetry.", "known_error": "Against measurements, and as a share of their mean size, HSE06 missed the volumes of 12 dopants in Si, Ge, GaAs and diamond by 20% on average, the pressure shifts of 16 levels in Si, Ge, GaAs and InP by 19%, and the traceless dipoles of 6 defects in Si and diamond by 26%, with every clear sign right. Most of those levels' shifts are largely the band's own. No other host was checked, and so no oxide or nitride.", "definitions": "Strain and stress are positive in tension. The conventional cell's a lies along x and its b in the plane of x and y, and tensors are listed as xx, yy, zz, yz, xz and xy. The elastic dipole is minus the formation energy's slope in the strain, with the atoms' chemical potentials fixed. The relaxation volume is that energy's slope in the pressure, where 1 Å³ is 6.24 meV/GPa. It's the crystal's change of volume at a fixed number of sites. An atom's listed neighbours are only its nearest, and may leave out bonds that are over about a tenth longer. Under biaxial strain the crystal is a film on the named plane with a free face, and under uniaxial stress a bar along the named direction with free sides, both by linear elasticity. Slopes are for the printed orientation under each equivalent plane or direction. The series takes at each sign the one that lowers the energy most, as if the defect could turn.", "notes": [], "host_crystal": {"space_group": "F-43m", "a_b_c_Å": {"HSE06": [5.902, 5.902, 5.902], "DD-r²SCAN": [5.892, 5.892, 5.892], "r²SCAN": [5.907, 5.907, 5.907]}, "volume_per_atom_Å3": {"HSE06": 25.7, "DD-r²SCAN": 25.57, "r²SCAN": 25.76}, "bulk_modulus_GPa": {"HSE06": 69, "DD-r²SCAN": 71, "r²SCAN": 68}, "elastic_constants_in_HSE06_GPa": {"C11": 100, "C12": 54, "C44": 47}, "band_gap_eV": {"HSE06": 1.36, "DD-r²SCAN": 1.53, "r²SCAN": 1.03}, "gap_under_pressure_meV_per_GPa": {"HSE06": 88.6, "DD-r²SCAN": 87.6, "r²SCAN": 85.4}}, "states": [{"charge": 0, "net_spin_μB": 0, "structure_in_HSE06": {"point_group_within_0.04_Å": "m", "in_words": "One C has 4 In at 2.16 to 2.25 Å, and lies on a site of P, which in the perfect crystal has 4 neighbours at a mean 2.56 Å. One O has 3 In at 2.19 to 2.20 Å, and lies 0.48 Å from a site of P, which in the perfect crystal has 4 neighbours at a mean 2.56 Å. The host's other largest moves are In by 0.62 Å, In by 0.33 Å and In by 0.33 Å.", "nearest_atoms_Å": ["C 1.64 -1.64 -0.14", "O -1.64 1.64 0.14", "In 0.55 -0.55 -1.65", "In -2.75 2.75 -1.38", "In -2.74 0.10 1.26", "In -0.10 2.74 1.26", "In 0.31 -2.89 1.13", "In 2.89 -0.31 1.13", "In 2.95 -2.94 -1.43"]}, "Bader_charges_and_volumes_in_HSE06": "C -1.39 e and 18.6 Å³; O -1.29 e and 19.2 Å³; the perfect host's In +0.99 e and 21.4 Å³; the perfect host's P -0.99 e and 30.0 Å³", "elastic_dipole_eV": {"HSE06": [-14.0, -14.0, -15.3, 2.6, -2.6, -3.6], "DD-r²SCAN": [-14.5, -14.5, -15.7, 2.4, -2.4, -3.4], "r²SCAN": [-14.1, -14.1, -15.3, 2.2, -2.2, -3.1]}, "relaxation_volume_Å3": {"HSE06": -33.4, "DD-r²SCAN": -33.7, "r²SCAN": -34.1}, "slopes_of_the_formation_energy": {"meV_per_%_of_biaxial_strain": {"(0 0 1)": {"HSE06": 117, "DD-r²SCAN": 119, "r²SCAN": 116}, "(0 1 0), (1 0 0)": {"HSE06": 143, "DD-r²SCAN": 144, "r²SCAN": 140}}, "meV_per_%_of_strain_under_uniaxial_stress": {"[1 1 0]": {"HSE06": 94, "DD-r²SCAN": 93, "r²SCAN": 89}, "[1 -1 0]": {"HSE06": 21, "DD-r²SCAN": 25, "r²SCAN": 26}, "[1 0 -1], [0 1 1]": {"HSE06": 45, "DD-r²SCAN": 47, "r²SCAN": 47}, "[0 1 -1], [1 0 1]": {"HSE06": 97, "DD-r²SCAN": 96, "r²SCAN": 92}}}}], "agreement_of_the_methods": "Each of the defect's volumes and slopes has 3 methods. Of the 7 that aren't close to zero, they agree on every sign, and their range is a median 5% of the largest size.", "series_in_HSE06": {"hydrostatic_pressure": {"volume_change_%": [-1.5, 0.0, 1.5], "pressure_GPa": [1.08, 0.0, -1.0], "band_gap_eV": [1.456, 1.364, 1.272], "charge_0": {"change_in_formation_energy_meV": [-224, 0, 210], "mean_distance_from_C_to_its_4_nearest_In_Å": [2.204, 2.214, 2.224], "mean_distance_from_O_to_its_3_nearest_In_Å": [2.187, 2.194, 2.201]}}, "biaxial_strain_on_(0 0 1)_unless_another_is_named": {"strain_%": [-2.0, -1.0, 0.0, 1.0, 2.0], "stress_GPa": [-2.05, -0.99, 0.0, 0.94, 1.82], "volume_change_per_unit_strain": 0.93, "band_gap_eV": [1.398, 1.384, 1.364, 1.24, 1.119], "charge_0": {"plane": ["(0 1 0)", "(0 1 0)", null, "(0 0 1)", "(0 0 1)"], "change_in_formation_energy_meV": [-308, -148, 0, 112, 212], "mean_distance_from_C_to_its_4_nearest_In_Å": [2.2, 2.207, 2.214, 2.218, 2.223], "mean_distance_from_O_to_its_3_nearest_In_Å": [2.185, 2.189, 2.194, 2.198, 2.202]}}, "uniaxial_stress_along_[1 1 0]_unless_another_is_named": {"strain_%": [-1.0, 0.0, 1.0], "stress_GPa": [-0.97, 0.0, 0.94], "volume_change_per_unit_strain": 0.46, "band_gap_eV": [1.339, 1.364, 1.302], "charge_0": {"direction": ["[0 1 -1]", null, "[1 -1 0]"], "change_in_formation_energy_meV": [-98, 0, 17], "mean_distance_from_C_to_its_4_nearest_In_Å": [2.211, 2.214, 2.215], "mean_distance_from_O_to_its_3_nearest_In_Å": [2.189, 2.194, 2.192]}}}, "run_times": ["r²SCAN relaxation and search for lower states of the perfect supercell, in the DFT code (256 atoms): 238 s on 32 vCPUs (AMD EPYC).", "r²SCAN relaxation, in the DFT code, 2 runs (256 atoms): 378 to 798 s each on 16 vCPUs (AMD EPYC 9755, Intel Xeon).", "HSE06 relaxation and search for lower states of the perfect supercell, in the DFT code (256 atoms): 87 s on one H200.", "HSE06 relaxation and search for lower states, in the DFT code (256 atoms): 109 s on one H100.", "HSE06 relaxations and searches for lower states under strain of the perfect supercell, in the DFT code, 5 runs (256 atoms): 165 to 314 s each on one H200.", "HSE06 relaxations and searches for lower states under strain, in the DFT code (256 atoms): 820 s on one H100.", "DD-r²SCAN relaxation and search for lower states of the perfect supercell, in the DFT code (256 atoms): 119 s on one H200.", "DD-r²SCAN relaxation and search for lower states, in the DFT code (256 atoms): 149 s on one H100.", "r²SCAN relaxation and search for lower states, in the DFT code (256 atoms): 495 s on 32 vCPUs (AMD EPYC 9755)."]}